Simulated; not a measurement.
{"material": "amorphous Si₆₇Ta₂₄Y₉ oxynitride with 18% N", "family": "silicate, aluminate and oxynitride glasses", "design": {"Al": 0, "Mg": 0, "Sr": 0, "La": 0, "Y": 9, "Sc": 0, "Ta": 24, "Ti": 0, "nitrogen": 18}, "nominal_atomic_percent": {"Si": 23.07, "Ta": 8.27, "Y": 3.1, "O": 53.76, "N": 11.8}, "method": "One small cell of this glass, which a learned potential quenched from the melt. r²SCAN in the DFT code relaxed the atoms without spin, in a cell whose volume the potential had set, and HSE06 was run on the result. A gap lies between a cell's highest filled and lowest empty levels at Γ, so tail and defect states count. The formation energy is from the elements' crystals and O₂ and N₂ molecules, with no correction. The quench is many orders of magnitude faster than any real melt's, and the glass has no hydrogen or pores, so a deposited film may be denser or lighter. This composition may crystallise, unmix or lose nitrogen when it is really melted.", "check_against_measurements": "None of these values has been checked against measurements.", "atoms_in_the_cell": {"N": 9, "O": 42, "Si": 18, "Ta": 6, "Y": 3}, "shows_crystalline_order": false, "formation_energy_ev_per_atom": -2.613, "r2scan_gap_ev": 3.12, "hse06_gap_ev": 4.115, "relaxation": {"converged": true, "steps": 8, "energy_change_ev": -0.231, "largest_force_left_ev_per_angstrom": 0.031}, "structure_from_the_learned_potential": {"cubic_cell_side_angstrom": 10.421, "positions_angstrom": {"N": [[6.534, 3.063, 6.683], [3.612, 7.118, 2.567], [4.589, 1.544, 7.99], [5.456, 9.404, 3.118], [7.114, 0.864, 1.624], [1.022, 3.116, 10.411], [7.775, 8.556, 0.289], [1.706, 2.104, 2.978], [2.855, 6.5, 6.828]], "O": [[8.858, 9.419, 2.586], [3.737, 4.029, 8.652], [5.575, 5.444, 6.446], [5.421, 0.235, 10.229], [4.061, 2.818, 0.995], [0.641, 0.216, 4.664], [4.979, 5.48, 0.411], [4.848, 7.557, 5.14], [10.301, 8.365, 0.066], [1.719, 4.607, 5.268], [7.206, 0.82, 8.345], [9.682, 1.879, 8.642], [2.574, 8.689, 8.649], [5.1, 1.737, 3.164], [9.696, 4.203, 3.029], [10.381, 2.683, 5.188], [10.225, 4.476, 8.43], [6.015, 6.834, 2.61], [1.886, 0.41, 10.198], [9.033, 6.967, 8.675], [2.598, 6.455, 9.781], [8.553, 6.083, 1.153], [0.878, 7.354, 2.03], [3.277, 0.148, 4.302], [1.717, 2.569, 7.859], [1.623, 7.008, 4.481], [8.863, 6.893, 3.455], [6.839, 3.931, 2.046], [0.086, 6.279, 6.574], [8.02, 5.214, 7.168], [5.526, 0.713, 5.461], [4.88, 8.179, 0.563], [1.717, 10.072, 2.231], [6.252, 2.724, 9.899], [4.782, 7.122, 8.083], [1.923, 5.007, 2.587], [9.766, 1.161, 1.364], [9.156, 9.625, 8.476], [7.353, 4.869, 4.587], [8.716, 1.244, 3.837], [3.791, 2.836, 6.116], [9.064, 0.698, 6.39]], "Si": [[8.778, 0.702, 7.976], [4.869, 6.756, 1.364], [0.44, 3.005, 8.812], [5.253, 2.031, 6.406], [2.013, 6.62, 2.955], [4.531, 6.68, 6.483], [1.865, 0.48, 3.614], [9.793, 1.181, 5.056], [8.609, 0.602, 2.358], [6.943, 4.534, 6.093], [4.875, 0.366, 4.001], [1.532, 6.116, 5.846], [3.327, 2.734, 7.713], [4.957, 7.821, 3.538], [9.482, 5.731, 7.718], [5.85, 1.321, 9.081], [3.088, 7.216, 8.417], [8.995, 8.391, 9.478]], "Ta": [[6.305, 9.512, 1.082], [0.925, 3.653, 3.827], [8.109, 5.197, 2.849], [1.166, 1.51, 1.032], [9.338, 7.747, 1.782], [5.819, 2.442, 1.53]], "Y": [[2.121, 8.744, 0.333], [2.813, 4.466, 0.322], [5.78, 4.661, 8.805]]}}, "structure_relaxed_by_dft": {"cubic_cell_side_angstrom": 10.421, "positions_angstrom": {"N": [[6.545, 3.071, 6.73], [3.627, 7.082, 2.595], [4.619, 1.54, 7.994], [5.421, 9.411, 3.131], [7.068, 0.829, 1.61], [1.03, 3.12, 10.405], [7.808, 8.547, 0.294], [1.674, 2.159, 3.004], [2.868, 6.498, 6.852]], "O": [[8.819, 9.378, 2.595], [3.739, 4.001, 8.685], [5.587, 5.415, 6.459], [5.407, 0.158, 10.198], [4.054, 2.854, 1.026], [0.628, 0.229, 4.609], [4.985, 5.487, 0.419], [4.855, 7.509, 5.137], [10.313, 8.286, 0.053], [1.678, 4.617, 5.276], [7.232, 0.783, 8.363], [9.681, 1.891, 8.624], [2.668, 8.725, 8.638], [5.09, 1.728, 3.147], [9.651, 4.11, 2.929], [10.336, 2.689, 5.152], [10.245, 4.476, 8.395], [6.042, 6.898, 2.576], [1.632, 0.374, 10.134], [9.026, 6.964, 8.661], [2.617, 6.484, 9.796], [8.534, 6.087, 1.154], [0.911, 7.466, 2.055], [3.279, 0.196, 4.36], [1.72, 2.572, 7.844], [1.655, 7.037, 4.505], [8.974, 6.824, 3.46], [6.789, 3.962, 2.066], [0.098, 6.315, 6.577], [8.043, 5.213, 7.148], [5.557, 0.752, 5.45], [4.824, 8.192, 0.563], [1.841, 10.201, 2.181], [6.24, 2.667, 9.933], [4.809, 7.079, 8.095], [1.827, 5.076, 2.582], [9.719, 1.111, 1.364], [9.22, 9.63, 8.486], [7.398, 4.848, 4.587], [8.678, 1.216, 3.832], [3.812, 2.833, 6.145], [9.057, 0.678, 6.376]], "Si": [[8.803, 0.692, 7.971], [4.862, 6.772, 1.354], [0.447, 3.005, 8.806], [5.271, 2.029, 6.43], [2.004, 6.667, 2.972], [4.546, 6.649, 6.495], [1.894, 0.535, 3.617], [9.775, 1.168, 5.033], [8.557, 0.564, 2.363], [6.963, 4.52, 6.092], [4.875, 0.376, 4.019], [1.547, 6.133, 5.859], [3.335, 2.712, 7.727], [4.959, 7.824, 3.546], [9.492, 5.737, 7.7], [5.871, 1.278, 9.087], [3.128, 7.234, 8.435], [9.015, 8.385, 9.473]], "Ta": [[6.307, 9.494, 1.061], [0.883, 3.682, 3.826], [8.147, 5.196, 2.846], [1.099, 1.493, 1.022], [9.353, 7.735, 1.782], [5.795, 2.48, 1.552]], "Y": [[2.139, 8.77, 0.297], [2.783, 4.496, 0.361], [5.772, 4.645, 8.813]]}}, "run_times": ["a learned potential's quench at 7 K/ps in LAMMPS, 4 melts to a run, 4 runs (398 to 403 atoms): 2,854 to 4,070 s each on 4 vCPUs (AMD EPYC, Intel Xeon).", "a learned potential's quench of 6 small cells in LAMMPS (78 atoms): 203 s on 4 vCPUs (AMD EPYC).", "r²SCAN relaxation, 6 runs (78 to 81 atoms): 22 to 74 s each on 16 vCPUs (AMD EPYC, Intel Xeon).", "r²SCAN single point, 6 runs (78 to 81 atoms): 8 to 14 s each on 16 vCPUs (AMD EPYC, Intel Xeon).", "HSE06 single point, 6 runs (78 to 81 atoms): 14 to 33 s each on 16 vCPUs (AMD EPYC, Intel Xeon)."]}